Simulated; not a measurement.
{"title": "Diffusion of Pt through Ti₂AlN, as an interstitial", "series": ["Guests in Ti₂AlN, between the sites", "Pt in conducting nitrides, between the sites"], "method": "Plane-wave PAW DFT in our DFT code, in a neutral periodic cell of the ideal crystal, of fixed size, at 0 K, with no zero-point energy or spin–orbit coupling. The learned potential PET-OMat-S 1.0 proposed starting structures, and gives none of the values. r²SCAN relaxed them with quicker settings: a 2×2×2 k-mesh, a smearing of 0.2 eV, coarser grids, larger cores for a host's late metals, and plane waves that fade out around 390 eV. r²SCAN's energies are single points at those structures, on a 6×6×5 mesh (interpolated from a coarser one) with that cutoff at 570 eV and a search for lower electronic and magnetic states, and are extrapolated from a smearing of 0.1 eV to none. PBEsol, RPBE and optB86b-vdW gave single points on the coarse mesh, with spin only where r²SCAN has moments and with those structures stretched to each one's own lattice, and take r²SCAN's correction for the mesh.", "search": "The potential found 20 forms and tried 73 paths between them. r²SCAN then made 12 relaxations, screened the saddles that could matter by single points, and made 8 climbing-image elastic bands, from bent starts. No saddle's vibrations were calculated. The search lets the guest push out a host atom that stays near, but adds no other defect to the ideal crystal. This is diffusion through the perfect lattice, while in a real film grain boundaries are often much faster.", "definitions": "The migration barrier is the highest saddle of the lowest path found on which the guest can travel without end, over the defect's lowest form. The highest saddle over the guest's own element is the solution energy plus the barrier. The guest comes from face-centred cubic Pt. A relaxation volume is by how much the defect would swell the crystal at a fixed shape (which the bulk modulus also assumes), and directions are on the conventional cell's three axes.", "known_errors": "Interstitials' barriers in compounds haven't been checked against measurements. In tests, a final mesh 1.6 times as dense moved 9 barriers by 0.01 eV on average (0.4% of their size, and 0.03 eV at most), and 21 vacancies' formation energies by 0.03 eV on average (1.4% of their size, and 0.13 eV at most). Cells of twice the size moved 14 barriers by 0.09 eV on average (3.0% of their size, and 0.39 eV at most), and 12 vacancies' formation energies by 0.07 eV on average (2.3% of their size, and 0.29 eV at most). VASP in our DFT code's place moved 7 barriers by 0.01 eV on average (0.3% of their size, and 0.02 eV at most), and 4 vacancies' formation energies by 0.01 eV on average (0.3% of their size, and 0.02 eV at most). The search can miss a lower path or form. Of 53 routes that a test searched again, twice as hard and with other potentials, 4 ended with a saddle or a resting form over 0.1 eV lower, and 2 with one that much higher, by up to 23% of the barrier. ", "host": {"name": "Ti₂AlN", "structure": "layered MAX phase", "space_group": "P6_3/mmc (194)", "r²SCAN lattice constants, Å": [2.977, 2.977, 13.621], "r²SCAN bulk modulus, GPa": 167, "supercell": "128 sites, at least 11.91 Å from their images", "formation energy, eV per atom": {"r²SCAN": -1.3, "PBEsol": -1.29, "RPBE": -1.07, "optB86b-vdW": -1.28}, "r²SCAN mean Bader charges, e": {"Ti": 1.36, "Al": -0.84, "N": -1.88}}, "values": {"migration barrier, eV": {"r²SCAN": 0.29, "PBEsol": 0.29, "RPBE": 0.28, "optB86b-vdW": 0.27}, "solution energy, eV": {"r²SCAN": 0.14, "PBEsol": 0.36, "RPBE": 0.22, "optB86b-vdW": 0.28}, "highest saddle over the guest's own element, eV": {"r²SCAN": 0.43, "PBEsol": 0.65, "RPBE": 0.5, "optB86b-vdW": 0.55}, "directions": "That barrier is for travel within the (0 0 1) plane or any equivalent. No way in all three dimensions was established.", "agreement": "r²SCAN, PBEsol, RPBE and optB86b-vdW put the migration barrier from 0.27 to 0.29 eV, a spread of 7% of r²SCAN's value."}, "rates": {"about": "Each is log₁₀ of a rate in s⁻¹, as ν exp(−E/kT) with that functional's energy. ν is 1.6 THz, the frequency in a sine-shaped well of the limiting hop's r²SCAN height, length and mass. That leaves out the entropy and the number of equivalent hops, which can add two or more decades, and an error of 0.1 eV is 0.75 decades at 400 °C. Where the barrier is under a few kT, this law doesn't hold.", "one interstitial's passages over the highest saddle": {"100 °C": {"r²SCAN": 8.3, "PBEsol": 8.2, "RPBE": 8.4, "optB86b-vdW": 8.6}, "400 °C": {"r²SCAN": 10.0, "PBEsol": 10.0, "RPBE": 10.1, "optB86b-vdW": 10.2}, "800 °C": {"r²SCAN": 10.9, "PBEsol": 10.8, "RPBE": 10.9, "optB86b-vdW": 10.9}}}, "the lowest form, in r²SCAN": {"form": "The guest lies off the sites, 1.71 Å from the nearest.", "guest's nearest atoms' distances, Å": {"Al": [2.27, 2.27, 2.28], "Ti": [2.81, 2.81, 2.82, 2.82, 2.82, 2.82]}, "guest's Bader charge, e": -3.61, "guest's Bader volume, Å³": 30.1, "guest's moment, μB": 0.0, "relaxation volume, Å³": 15.7, "atoms around the guest (x y z from it, Å)": "Al -1.95 1.16 0.00; Al 0.04 -2.27 0.00; Al 1.97 1.14 0.00; Ti -1.48 -0.85 -2.23; Ti -1.48 -0.85 2.24; Ti 1.50 -0.85 -2.23; Ti 0.01 1.72 -2.23; Ti 1.50 -0.85 2.23; Ti 0.01 1.72 2.23; N 0.01 0.01 -3.40; N 0.01 0.01 3.40; Al -3.02 -1.74 0.00"}, "the highest saddle, in r²SCAN": {"on a hop in which": "the guest moves 1.33 Å", "guest's nearest atoms' distances, Å": {"Al": [2.27, 2.49, 2.49], "Ti": [2.54, 2.54]}, "guest's moment, μB": 0.0, "relaxation volume, Å³": 14.5, "atoms around the guest (x y z from it, Å)": "Al 0.00 2.27 0.00; Al -1.53 -1.97 0.00; Al 1.54 -1.96 0.00; Ti 0.01 -1.08 2.30; Ti 0.01 -1.08 -2.30; Al -2.92 0.67 0.00; Al 2.95 0.67 0.00; Ti -1.48 1.58 -2.23; Ti -1.48 1.58 2.23; Ti 1.50 1.57 2.23; Ti 1.50 1.57 -2.23"}, "path": {"about": "Energies here are r²SCAN's with the quicker settings, over form A, which is the lowest with the final ones. These hops can be repeated without end, and each round advances the guest by 2.98 Å along [1 1 0] on average.", "forms": {"A": {"energy, eV": 0.0, "form": "The guest lies off the sites, 1.71 Å from the nearest."}, "B": {"energy, eV": 0.08, "form": "The guest lies off the sites, 0.98 Å from the nearest. Empty or shared site: Al (1.0 Å from the guest). An atom of Al lies off the sites, 2.29 Å from the guest."}}, "hops": [{"from": "A", "to": "B", "in which": "an atom of Al moves 1.28 Å", "top, eV": 0.18}, {"from": "B", "to": "B", "in which": "the guest moves 1.33 Å", "top, eV": 0.27}, {"from": "B", "to": "A", "in which": "an atom of Al moves 1.28 Å", "top, eV": 0.18}]}, "run_times": ["r²SCAN relaxation of the perfect supercell, in our DFT code (128 atoms): 70 s on 16 vCPUs (AMD EPYC).", "r²SCAN single points at the full cutoff, on the fine mesh with a search for lower electronic states, and on the coarse mesh, in our DFT code, 5 runs (128 to 129 atoms): 39 to 50 s each on one H100.", "single points in PBEsol, RPBE, optB86b-vdW, in our DFT code, 2 runs (128 to 129 atoms): 14 to 44 s each on one H100.", "relaxations of a reference crystal or molecule in each functional, in our DFT code, 10 runs (1 to 8 atoms): 6 to 54 s each on 8 vCPUs (AMD EPYC).", "a search for forms and paths with the learned potential PET-OMat-S 1.0, which only proposes structures (129 atoms): 1,908 s on 8 vCPUs (Intel Xeon).", "a stretch of the search for the lowest path, which is many r²SCAN relaxations and elastic bands, in our DFT code (129 atoms): 291 s on one H100."]}